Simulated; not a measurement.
{"series": "Nb clusters on Ru(0001), with a full layer of H in fcc hollows", "what_changes": "the number of atoms", "about": "These values are gathered from the members' own records, and the series may have further members that aren't given here. A pair of members is compared in the methods that have both. The methods disagree on it if two put it in opposite orders, each by more than any stated margin, and it's otherwise too close to tell if one is within that margin. Signs are counted likewise. A percentage is null where the mean size is within the margin. Agreement between methods doesn't show that they're right.", "quantities": [{"quantity": "binding of the last atom, against a lone adatom, in eV", "methods_and_checks": ["Slab DFT in our DFT code, on the lowest flat and heaped clusters that a search with learned potentials and DFT found. Each semilocal method relaxed those, and any hybrid's or VASP's values are single points. A positive binding is a gain. One that breaks or much stretches a bond of the slab counts as reacted, and is used only where no other was found, or where most clusters react. A cluster is heaped if an atom sits on top of others, or stands over 1.2 Å above one and clearly further from the slab, so an upright one counts. Any other is called flat, and can be tilted, puckered or even three-dimensional. Either may be a saddle. This method missed our own marks against measurements. In r²SCAN+rVV10, dimers' binding on metals had a median error of 47% (0.09 eV; always guessing the measured median gives 34%), too strong in 6 of 14, with the right sign in 10 of 11 changes over 0.1 eV. Lone atoms' binding, nearly all on metals, had a median error of 26% (0.53 eV; always guessing the measured median gives 15%), too strong in 21 of 26, with the right sign in 48 of 62 changes over 0.1 eV. Whether the flat cluster of six is the lower gave the observed wetting in 50 of 59 pairs, and wrongly said 'wets' in 9 and 'does not wet' in 0, while guessing that metals alone are wetted gets 50. No nitride, silica or passivated face was among these. The search can miss a form's lowest cluster, and the slab, its mesh or a sheet's cell can be too small. A search of twice the effort from another seed, on 25 random pairs whose surface mostly stays intact, ended over 0.1 eV lower for 8 of 129 structures and as much higher for 1 (by at most 1.2 eV, or 11% of that one's binding against free atoms). It found 6 forms that the first hadn't, and missed 3. With a denser mesh (and a metal one layer thicker) or a wider sheet, the binding per atom of 12 clusters of four against free atoms moved by at most 0.09 eV (2%). Heaped less flat moved by at most 0.11 eV (10% of its mean size), but for one case whose new search missed the lowest heap, by 2.0 eV."], "members": [{"member": "2 atoms", "note": "A reacted structure lies 2.1 eV lower in r²SCAN+rVV10. Its own record lists doubts.", "r²SCAN+rVV10": -0.46, "RPBE": -0.36, "PBEsol": -0.41}, {"member": "3 atoms", "note": "A reacted structure lies 3.8 eV lower in r²SCAN+rVV10. Its own record lists doubts.", "r²SCAN+rVV10": 0.34, "RPBE": 0.55, "PBEsol": 0.42}, {"member": "4 atoms", "note": "A reacted structure lies 4.8 eV lower in r²SCAN+rVV10. Its own record lists doubts.", "r²SCAN+rVV10": 0.5, "RPBE": 0.71, "PBEsol": 0.26}, {"member": "5 atoms", "note": "A reacted structure lies 5.8 eV lower in r²SCAN+rVV10. Its own record lists doubts.", "r²SCAN+rVV10": 0.41, "RPBE": 0.21, "PBEsol": 0.78}, {"member": "6 atoms", "note": "A reacted structure lies 6.7 eV lower in r²SCAN+rVV10. Its own record lists doubts.", "r²SCAN+rVV10": 0.87, "PBEsol": 1.05}], "agreement": {"margin": 0.05, "all methods": {"on_each_member's_sign": {"agree": 5, "disagree": 0}, "on_each_pair's_order": {"agree": 7, "disagree": 3}}, "PBEsol against r²SCAN+rVV10": {"on_each_member's_sign": {"agree": 5, "disagree": 0}, "on_each_pair's_order": {"agree": 8, "disagree": 2}, "mean_difference": 0.088, "mean_absolute_difference_as_percent_of_the_mean_size": 35.7, "mean_absolute_difference_in_changes_between_members_as_percent_of_their_mean_size": 47.9}, "RPBE against r²SCAN+rVV10": {"on_each_member's_sign": {"agree": 4, "disagree": 0}, "on_each_pair's_order": {"agree": 5, "disagree": 1}, "mean_difference": 0.08, "mean_absolute_difference_as_percent_of_the_mean_size": 42.1, "mean_absolute_difference_in_changes_between_members_as_percent_of_their_mean_size": 45.4}}}, {"quantity": "energy per atom over the bulk metal, in eV", "methods_and_checks": ["Slab DFT in our DFT code, on the lowest flat and heaped clusters that a search with learned potentials and DFT found. Each semilocal method relaxed those, and any hybrid's or VASP's values are single points. A positive binding is a gain. One that breaks or much stretches a bond of the slab counts as reacted, and is used only where no other was found, or where most clusters react. A cluster is heaped if an atom sits on top of others, or stands over 1.2 Å above one and clearly further from the slab, so an upright one counts. Any other is called flat, and can be tilted, puckered or even three-dimensional. Either may be a saddle. This method missed our own marks against measurements. In r²SCAN+rVV10, dimers' binding on metals had a median error of 47% (0.09 eV; always guessing the measured median gives 34%), too strong in 6 of 14, with the right sign in 10 of 11 changes over 0.1 eV. Lone atoms' binding, nearly all on metals, had a median error of 26% (0.53 eV; always guessing the measured median gives 15%), too strong in 21 of 26, with the right sign in 48 of 62 changes over 0.1 eV. Whether the flat cluster of six is the lower gave the observed wetting in 50 of 59 pairs, and wrongly said 'wets' in 9 and 'does not wet' in 0, while guessing that metals alone are wetted gets 50. No nitride, silica or passivated face was among these. The search can miss a form's lowest cluster, and the slab, its mesh or a sheet's cell can be too small. A search of twice the effort from another seed, on 25 random pairs whose surface mostly stays intact, ended over 0.1 eV lower for 8 of 129 structures and as much higher for 1 (by at most 1.2 eV, or 11% of that one's binding against free atoms). It found 6 forms that the first hadn't, and missed 3. With a denser mesh (and a metal one layer thicker) or a wider sheet, the binding per atom of 12 clusters of four against free atoms moved by at most 0.09 eV (2%). Heaped less flat moved by at most 0.11 eV (10% of its mean size), but for one case whose new search missed the lowest heap, by 2.0 eV."], "members": [{"member": "2 atoms", "note": "A reacted structure lies 2.1 eV lower in r²SCAN+rVV10. Its own record lists doubts.", "r²SCAN+rVV10": 1.78, "RPBE": 1.81, "PBEsol": 1.81}, {"member": "3 atoms", "note": "A reacted structure lies 3.8 eV lower in r²SCAN+rVV10. Its own record lists doubts.", "r²SCAN+rVV10": 1.58, "RPBE": 1.57, "PBEsol": 1.6}, {"member": "4 atoms", "note": "A reacted structure lies 4.8 eV lower in r²SCAN+rVV10. Its own record lists doubts.", "r²SCAN+rVV10": 1.45, "RPBE": 1.41, "PBEsol": 1.54}, {"member": "5 atoms", "note": "A reacted structure lies 5.8 eV lower in r²SCAN+rVV10. Its own record lists doubts.", "r²SCAN+rVV10": 1.39, "RPBE": 1.41, "PBEsol": 1.4}, {"member": "6 atoms", "note": "A reacted structure lies 6.7 eV lower in r²SCAN+rVV10. Its own record lists doubts.", "r²SCAN+rVV10": 1.27, "PBEsol": 1.26}], "agreement": {"margin": 0.04, "all methods": {"on_each_member's_sign": {"agree": 5, "disagree": 0}, "on_each_pair's_order": {"agree": 9, "disagree": 0, "too_close_to_tell": 1}}, "PBEsol against r²SCAN+rVV10": {"on_each_member's_sign": {"agree": 5, "disagree": 0}, "on_each_pair's_order": {"agree": 10, "disagree": 0}, "mean_difference": 0.028, "mean_absolute_difference_as_percent_of_the_mean_size": 2.1, "mean_absolute_difference_in_changes_between_members_as_percent_of_their_mean_size": 18.2}, "RPBE against r²SCAN+rVV10": {"on_each_member's_sign": {"agree": 4, "disagree": 0}, "on_each_pair's_order": {"agree": 5, "disagree": 0, "too_close_to_tell": 1}, "mean_difference": 0.0, "mean_absolute_difference_as_percent_of_the_mean_size": 1.6, "mean_absolute_difference_in_changes_between_members_as_percent_of_their_mean_size": 18.5}}}]}